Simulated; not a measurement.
{"material": "Ruddlesden–Popper Sr₂SnO₄, stress-free", "wanted": "its energy against competing phases", "series": ["Ruddlesden–Popper Sr₂MO₄, stress-free: M changes", "Ruddlesden–Popper A₂SnO₄, stress-free: A changes", "Ruddlesden–Popper Srₙ₊₁SnₙO₃ₙ₊₁, stress-free: n changes"], "method": "Plane-wave PAW DFT in VASP 6.6.1 (a patched build, r10), at 0 K and without spin, in a neutral periodic cell, Sr₈Sn₄O₁₆. It has a cutoff of 600 eV, mostly the GW potentials, a correction for Pulay stress, and 8 k-points, moved a quarter of a step off Γ. The learned potential PET-MAD searched for distortions from 34 shaken starts, and PBEsol relaxed its lowest 2 minima and went on from the lowest. Each functional relaxed the atoms and the lattice itself, and went on downhill wherever a vibration at Γ was unstable, alone or with a strain, whose stiffness was taken from the learned potential. So only distortions with this cell's period were tried. Each other phase has its own search and relaxations, in a cell and on a k-mesh of its own. HSE06's energies are for the r²SCAN+rVV10 structures, as PBEsol's on a fine k-mesh plus the hybrid's change from it on a coarse one.", "definitions": "A formula unit is that of the undoped host, Sr₂SnO₄, with its share of any added or missing atoms. Energies have no zero-point or thermal part, and no surfaces. A cell's framework is the bonds of the cations on Sn's sites, up to 1.3 times each one's mean length. The cell counts as its phase while it keeps most of the ideal framework's bonds, gains few others, and keeps roughly its shape, so it may be tilted, distorted, or rebuilt around a dopant. Coordinations are Hoppe's effective ones. Other compounds of these elements, which weren't tried, may lie lower.", "known_errors": ["These energies have no check against measurements for such oxides.", "In four cases, finer k-meshes moved these energies by up to 1.5 meV per formula unit (6% of that difference), and HSE06's by up to 4 meV (1% of that one).", "The learned potential slightly favours polar forms. Of the first 135 cells that were searched again from another seed, two ended lower, by 1 and 4 meV per formula unit. "], "a_formula_unit_could_split_into": {"perovskite SrSnO₃": 1.0, "rock-salt SrO": 1.0}, "its energy over the compounds into which it could split, in meV per formula unit": {"r²SCAN+rVV10": -103.6, "PBEsol": -136.1, "LDA": -92.9, "HSE06": -157.4, "methods_agree_on_the_sign": "yes"}, "each_phase_in_r²SCAN+rVV10": {"Ruddlesden–Popper": {"space_group": "P4_2/ncm", "a_b_c_A": [4.067, 4.067, 12.485], "volume_per_formula_unit_A3": 103.26, "mean_bond_A_and_coordination": {"Sr": [2.64, 7.0], "Sn": [2.049, 6.0]}, "framework's_bonds": {"ideal": 24, "lost": 0, "new": 0}, "largest_shift_from_an_ideal_site_A": 0.31, "HSE06_gap_eV": 4.65}, "perovskite SrSnO₃": {"space_group": "Pnma", "a_b_c_A": [4.039, 4.039, 4.034], "volume_per_formula_unit_A3": 65.81, "mean_bond_A_and_coordination": {"Sr": [2.672, 8.4], "Sn": [2.057, 6.0]}, "framework's_bonds": {"ideal": 24, "lost": 0, "new": 0}, "largest_shift_from_an_ideal_site_A": 0.4, "HSE06_gap_eV": 3.63}, "rock-salt SrO": {"space_group": "Fm-3m", "a_b_c_A": [5.142, 5.142, 5.142], "volume_per_formula_unit_A3": 33.99, "mean_bond_A_and_coordination": {"Sr": [2.571, 6.0]}, "framework's_bonds": {"ideal": 48, "lost": 0, "new": 0}, "largest_shift_from_an_ideal_site_A": 0.0, "HSE06_gap_eV": 4.81}}, "run_times": ["a search with the learned potential PET-MAD, 3 runs (16 to 28 atoms): 47 to 86 s each on 16 vCPUs (AMD EPYC, Intel Xeon).", "PBEsol relaxation in VASP, 7 runs (16 to 28 atoms): 122 to 364 s each on 16 vCPUs (AMD EPYC, Intel Xeon).", "PBEsol forces on displaced atoms in VASP, 5 runs (16 to 28 atoms): 356 to 1,072 s each on 16 vCPUs (AMD EPYC, Intel Xeon).", "r²SCAN+rVV10 relaxation in VASP, 4 runs (16 to 28 atoms): 626 to 1,669 s each on 16 vCPUs (AMD EPYC).", "PBEsol permittivity and Born charges by perturbation theory in VASP, 4 runs (16 to 28 atoms): 752 to 2,949 s each on 16 vCPUs (AMD EPYC).", "r²SCAN+rVV10 forces on displaced atoms in VASP, 7 runs (16 to 28 atoms): 658 to 982 s each on 16 vCPUs (AMD EPYC, Intel Xeon).", "r²SCAN+rVV10 relaxation under constant forces in VASP (28 atoms): 1,379 s on 16 vCPUs (AMD EPYC).", "r²SCAN+rVV10 levels on a fine mesh in VASP (28 atoms): 525 s on 16 vCPUs (AMD EPYC).", "PBEsol relaxation under constant forces in VASP (28 atoms): 219 s on 16 vCPUs (AMD EPYC).", "PBEsol levels on a fine mesh in VASP, 4 runs (16 to 28 atoms): 141 to 354 s each on 16 vCPUs (AMD EPYC, Intel Xeon).", "LDA relaxation in VASP, 3 runs (16 to 28 atoms): 261 to 299 s each on 16 vCPUs (AMD EPYC).", "LDA forces on displaced atoms in VASP, 4 runs (16 to 28 atoms): 158 to 669 s each on 16 vCPUs (AMD EPYC, Intel Xeon).", "LDA permittivity and Born charges by perturbation theory in VASP (28 atoms): 2,580 s on 16 vCPUs (Intel Xeon).", "LDA relaxation under constant forces in VASP (28 atoms): 213 s on 16 vCPUs (AMD EPYC).", "LDA levels on a fine mesh in VASP (28 atoms): 330 s on 16 vCPUs (Intel Xeon).", "HSE06 single point in VASP, 3 runs (16 to 28 atoms): 338 to 1,172 s each on 32 vCPUs (AMD EPYC, Intel Xeon).", "dielectric-dependent hybrid single point in VASP (28 atoms): 1,170 s on 32 vCPUs (AMD EPYC)."]}